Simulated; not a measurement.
{"property": "segregation of a dopant, solute or vacancy to a planar fault", "host": "ZnS", "host_structure": "zinc-blende", "fault": "intrinsic stacking fault on (1 1 1)", "guest": "Se on a site of S, neutral", "series": ["Guests on sites of S at the intrinsic stacking fault on (1 1 1) in zinc-blende ZnS"], "definition": "A segregation energy is that of the cell with the guest at a site, less that with it at the reference, 12.1 Å from the fault's middle. A negative one means that the fault binds the guest. The record is for this charge alone, which needn't be the stable one.", "method": "r²SCAN, with plane waves and PAW, in a fixed periodic cell of 192 sites, in which the faults lie 25 Å apart and the guest 13.2 Å from its images. The learned potential PET-MAD, which knows no charge, relaxed 24 starts, with the guest or its neighbours pushed off each site. r²SCAN relaxed every atom, from each ideal site, shaken and without symmetry. The plane waves faded out smoothly about a cutoff of 450 eV, with Gaussian smearing of 0.01 eV, and energies are taken to zero width. The k-mesh was 2×2×1, shifted off Γ. The DFT code's search for lower electronic states ran on each final structure, and included magnetic ones. HSE06 and PBEsol repeated the main sites as single points on r²SCAN's structures, at 300 and 300 eV. The structures were scaled by 0.994 for PBEsol, which brings the pure host to that functional's own volume. There is no spin–orbit coupling, and no vibration or temperature. Neighbours are listed out to 2.85 Å, or to 1.22 times the nearest one's distance if that is more.", "known_errors": "No segregation energy has been checked against a measurement. Wider or longer cells moved ten guests' energies by 0.003 eV (3%) on average, and at most by 0.019. A search with about three times the starts, and harder shakes, changed one of 32 cases drawn at random by over 0.01 eV: an interstitial H, by 0.08. None of those guests had a lone pair.", "segregation_energy_on_the_site_nearest_the_fault's_middle_eV": {"r2SCAN": -0.001, "HSE06": 0.001, "PBEsol": -0.003}, "agreement": "Every method is within 0.01 of zero.", "sites": [{"height_ang": -0.39, "segregation_energy_eV": {"r2SCAN": -0.001, "HSE06": 0.001, "PBEsol": -0.003}, "r2SCAN": {"without_the_guest": {"stacking": "hexagonal", "neighbours_ang": "4 Zn at 2.337", "bader_charge_e": -0.98}, "neighbours_ang": "4 Zn at 2.426", "move_off_the_site_ang": 0.0, "bader_charge_e": -0.85, "gap_on_a_mesh_that_misses_the_band_edges_eV": 3.32}}, {"height_ang": 2.73, "segregation_energy_eV": {"r2SCAN": -0.001, "HSE06": 0.0, "PBEsol": -0.002}, "r2SCAN": {"without_the_guest": {"stacking": "hexagonal", "neighbours_ang": "4 Zn at 2.335", "bader_charge_e": -0.97}, "neighbours_ang": "4 Zn at 2.424", "move_off_the_site_ang": 0.0, "bader_charge_e": -0.85, "gap_on_a_mesh_that_misses_the_band_edges_eV": 3.32}}, {"height_ang": -3.51, "segregation_energy_eV": {"r2SCAN": 0.0}, "r2SCAN": {"without_the_guest": {"stacking": "cubic", "neighbours_ang": "4 Zn at 2.336", "bader_charge_e": -0.97}, "neighbours_ang": "4 Zn at 2.424", "move_off_the_site_ang": 0.0, "bader_charge_e": -0.85, "gap_on_a_mesh_that_misses_the_band_edges_eV": 3.32}}, {"height_ang": 5.84, "segregation_energy_eV": {"r2SCAN": 0.0}, "r2SCAN": {"without_the_guest": {"stacking": "cubic", "neighbours_ang": "4 Zn at 2.334", "bader_charge_e": -0.97}, "neighbours_ang": "4 Zn at 2.422", "move_off_the_site_ang": 0.0, "bader_charge_e": -0.85, "gap_on_a_mesh_that_misses_the_band_edges_eV": 3.32}}, {"height_ang": -9.74, "segregation_energy_eV": {"r2SCAN": 0.0}, "r2SCAN": {"without_the_guest": {"stacking": "cubic", "neighbours_ang": "4 Zn at 2.334", "bader_charge_e": -0.97}, "neighbours_ang": "4 Zn at 2.422", "move_off_the_site_ang": 0.0, "bader_charge_e": -0.85, "gap_on_a_mesh_that_misses_the_band_edges_eV": 3.34}}, {"height_ang": 12.07, "role": "the reference", "stands_at_eV": 0.0, "r2SCAN": {"without_the_guest": {"stacking": "cubic", "neighbours_ang": "4 Zn at 2.334", "bader_charge_e": -0.97}, "neighbours_ang": "4 Zn at 2.423", "move_off_the_site_ang": 0.0, "bader_charge_e": -0.85, "gap_on_a_mesh_that_misses_the_band_edges_eV": 3.34}}], "change_in_the_fault's_energy_for_each_percent_of_those_sites_mJ_per_m2": {"about": "It's an estimate for dilute guests spread at random, with no segregation. One part sums the energies on the 4 atomic planes of S nearest the fault, and is uncertain by about 0.3, from the reference alone. The other is from the fault's own stress, as each per cent changes the lattice by +0.051%, taken as alike along all axes.", "r2SCAN": 0.1, "its_parts": {"from_the_sites": 0.0, "from_the_lattice": 0.1}}, "relaxation_volume_at_the_reference_from_the_cell's_pressure_r2SCAN_ang3": 5.9, "clean_fault_r2SCAN": {"energy_mJ_per_m2": 12.4, "expansion_along_the_normal_ang": 0.019, "volume_for_each_site_ang3": 19.59}, "perfect_crystal_r2SCAN": {"space_group": "F-43m (216)", "unstrained_cell_to_which_the_indices_refer": {"a_ang": 5.39, "b_ang": 5.39, "c_ang": 5.39, "alpha": 90.0, "beta": 90.0, "gamma": 90.0}, "bulk_modulus_at_fixed_shape_and_sites_GPa": 79, "unstrained_gap_eV": 2.71}, "structures_r2SCAN": {"about": "The atoms are those nearest the guest, in Å from it, with z along the fault's normal.", "cell_ang": [[11.435, -6.602, 0.0], [0.0, 13.203, 0.0], [0.0, 0.0, 24.915]], "at_a_height_of_-0.39_ang": ["Se 0.000 0.000 0.000", "Zn 1.977 1.141 0.818", "Zn 0.000 -2.283 0.818", "Zn -1.977 1.141 0.818", "Zn 0.000 0.000 -2.428", "S 1.919 3.321 0.003", "S 3.836 0.001 0.003", "S -1.917 -3.322 0.003", "S 1.917 -3.322 0.003", "S -3.836 0.001 0.003", "S -1.919 3.321 0.003", "S 1.919 1.108 -3.141", "S 0.000 -2.216 -3.141", "S -1.919 1.108 -3.141", "S 0.000 -2.214 3.148", "S 1.918 1.107 3.148", "S -1.918 1.107 3.148", "Zn 0.000 0.000 3.894"], "at_the_reference": ["Se 0.000 0.000 0.000", "Zn 1.977 -1.142 0.809", "Zn -1.977 -1.142 0.810", "Zn 0.000 2.283 0.809", "Zn 0.000 0.000 -2.424", "S -1.918 -3.322 0.000", "S -3.835 0.000 0.000", "S -1.918 3.321 0.000", "S 1.918 3.322 0.000", "S 3.836 0.000 0.000", "S 1.918 -3.322 0.000", "S 1.920 1.108 -3.134", "S 0.000 -2.216 -3.134", "S -1.919 1.108 -3.134", "S -1.918 -1.108 3.136", "S 0.000 2.215 3.136", "S 1.918 -1.108 3.136"]}, "run_times": ["r²SCAN relaxation of the perfect crystal, in the DFT code (2 atoms): 7 s on 8 vCPUs (AMD EPYC).", "r²SCAN relaxation of a fault, with single points of it and of the perfect crystal, in the DFT code (16 atoms): 29 s on 16 vCPUs (AMD EPYC).", "a search of a guest's sites and forms on the learned potential PET-MAD (192 atoms): 116 s on 16 vCPUs (AMD EPYC).", "r²SCAN runs of the wide cell without a guest, in the DFT code, 2 runs (192 atoms): 62 to 81 s each on 16 vCPUs (AMD EPYC, Intel Xeon Platinum 8259CL).", "r²SCAN relaxation and single point of a guest at one site, in the DFT code, 6 runs (192 atoms): 575 to 623 s each on 16 vCPUs (AMD EPYC 9755, Intel Xeon 6975P-C).", "HSE06 single points on r²SCAN's structures, in the DFT code (192 atoms): 52 s on one H100.", "PBEsol search for the perfect crystal's volume, in the DFT code (2 atoms): 4 s on 8 vCPUs (AMD EPYC).", "PBEsol single points on r²SCAN's structures, in the DFT code, 3 runs (192 atoms): 174 to 184 s each on 16 vCPUs (AMD EPYC 9755)."]}